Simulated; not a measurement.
{"formula": "La3Ga2Ge3", "space_group": "Cmcm", "property": "orbital make-up of the electronic states", "method": {"name": "r²SCAN, with Löwdin's projections of the states", "program": "our DFT code", "known_error": "In our tests on 61 crystals, our DFT code and VASP agreed within 0.05 eV on a centre and 1 point on a share nine times in ten, but another choice of orbitals often changes a share by 10 to 60% of itself, and typically moves a centre by 0.1 eV, or by 0.3 for an early metal's d and 0.7 for a metal's p."}, "notes": ["Our DFT code projects the states on free atoms' orbitals, made orthogonal by Löwdin's method, and our own script averages over energy, so counts and shares are approximate.", "A shell's centre is the mean energy of the middle 80% of its filled states, over all its element's atoms, and its marks are the means around their 10% and 90% points. Its count includes its share of the bonds, so a formally empty shell has one too.", "Energies are from the Fermi level, and states are counted down to −12 eV, or −17 for La 5d, Ga 4s, Ga 4p, Ge 4s and Ge 4p. A shell may have gaps between its marks, so its centre is a mean and needn't be a level. Weight in a distant band can pull a mark far out, and the centre too.", "Densities of states are of both spins, and are converged to about 5%, except beside narrow peaks and in dips. Those at the Fermi level are averaged over about 0.1 eV, so beside a steep edge they take in its tail.", "The rest of the states lies in shells that aren't named, such as most elements' outer s, or in no orbital, as between the atoms. Most metals' empty p shells aren't projected on, so their neighbours' counts and shares take in part of that weight.", "The d shell of La is wide enough to take in part of the neighbours' states, so its weight in the filled states and at the Fermi level can be too high.", "The f shell of La is empty in the free atom, so its count is mixed in from other states, and its weight in the filled states and at the Fermi level depends much on the projection."], "values": {"filled_shells": {"La 5d": {"electrons_per_atom": 2.2, "centre_eV": -2.22, "lower_mark_eV": -6.9, "upper_mark_eV": -0.4}, "La 4f": {"electrons_per_atom": 0.2, "centre_eV": -1.53, "lower_mark_eV": -4.9, "upper_mark_eV": -0.2}, "Ga 4s": {"electrons_per_atom": 1.1, "centre_eV": -5.9, "lower_mark_eV": -9.0, "upper_mark_eV": -2.6}, "Ga 4p": {"electrons_per_atom": 1.9, "centre_eV": -2.68, "lower_mark_eV": -8.6, "upper_mark_eV": -0.6}, "Ge 4s": {"electrons_per_atom": 1.3, "centre_eV": -8.24, "lower_mark_eV": -10.9, "upper_mark_eV": -4.9}, "Ge 4p": {"electrons_per_atom": 2.7, "centre_eV": -2.61, "lower_mark_eV": -6.8, "upper_mark_eV": -1.0}}, "states_at_the_fermi_level_per_eV_per_atom": 0.31, "mean_states_per_eV_per_atom_in_ranges_from_the_fermi_level": {"−1.5 to 0 eV": 0.48, "−0.3 to 0 eV": 0.38, "0 to 0.3 eV": 0.26, "0 to 1.5 eV": 0.56}, "shares_at_the_fermi_level_percent": {"La 5d": 53, "Ge 4p": 18, "Ga 4p": 16, "La 4f": 8, "Ga 4s": 1, "Ge 4s": 1, "the rest": 3}, "states_at_the_fermi_level_per_eV_per_atom_of_its_element": {"La 5d": 0.44, "La 4f": 0.065, "Ga 4s": 0.015, "Ga 4p": 0.2, "Ge 4s": 0.006, "Ge 4p": 0.15}}, "structure": {"cell": {"a": 9.883, "b": 7.981, "c": 9.79}, "sites": [["La", "4c", 0, 0.1558, 0.25], ["La", "8e", 0.2971, 0, 0], ["Ga", "8f", 0, 0.1909, 0.5609], ["Ge", "4c", 0, 0.5531, 0.25], ["Ge", "8g", 0.1921, 0.7873, 0.25]], "relaxed_in": "r²SCAN", "starting_structure": "a guess, made by putting other elements into another crystal's structure, and relaxing or resizing it with learned potentials"}, "ground_state": {"method": "r²SCAN", "program": "our DFT code", "energy_above_hull_meV_per_atom": 12, "magnetic_order": "none"}, "notes_on_the_results": {"notes": ["Within 1.5 eV of the Fermi level the density of states, per eV and atom and averaged over about 0.1 eV, is highest (1.01) at +1.25 eV. Within 1.5 eV of the Fermi level it is lowest (0.24) at +0.25 eV."]}, "run_times": {"this_property": ["Our DFT code, r²SCAN single point with density of states (16 atoms, 144 k-points, 847-point k-mesh for the density of states): 49 s on 16 vCPUs (AMD EPYC)."]}}